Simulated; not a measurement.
{"series": "Core-level shifts of the host's atoms around an interstitial guest in germanium", "what_changes": "the guest and the charge, and with them at times the shape or the kind of site", "about": "These values are gathered from the members' own records, and the series may have further members that aren't given here. A pair of members is compared in the methods that have both. The methods disagree on it if two put it in opposite orders, each by more than any stated margin, and it's otherwise too close to tell if one is within that margin. Signs are counted likewise. A percentage is null where the mean size is within the margin. Agreement between methods doesn't show that they're right.", "quantities": [{"quantity": "the Ge 2p shift of the defect's own Ge, or else of the one whose bonds it changes most, or if our count of bonds finds none, of the one within 5.5 Å that has the largest initial-state shift, against its own site in the perfect crystal (or, if it's on none, the mean of the sites), in eV", "methods_and_checks": ["Each is a ΔSCF shift in VASP, with a whole core hole, on r²SCAN's structure in a cell of 216 sites, and is positive for a higher binding energy. A small v is a vacancy. This method missed its lab check: r²SCAN's shifts of hosts' atoms were a mean 56% off those measured for the same bonds at surfaces, at interfaces and in films, mostly too large at charged defects and too small at neutral ones, and its shifts of guests were 89% off. That of Si–H in silicon had the wrong sign, and no metal's line was checked. With one k-point, atoms that should be alike beside a deep defect in silicon can differ in their places and shifts, and the most shifted of them is the one given. This host's narrow gap probably gives it the same error."], "members": [{"member": "Cu_i(+1)", "note": "The Ge is on or near a site of its own, 2.5 Å from the nearest part of the defect, and has 4 Ge at 2.45 to 2.49 Å and 1 Cu at 2.53 Å.", "r²SCAN": 0.32, "HSE06": 0.32, "PBEsol": 0.29}, {"member": "F_i(+1)", "note": "The Ge is on or near a site of its own, 1.9 Å from the nearest part of the defect, and has 1 F at 1.90 Å and 3 Ge at 2.42 to 2.43 Å. With the hole the far atoms feel only part of the charge that they do of a hole in the perfect crystal (75% in PBEsol). So some charge may have fallen towards that hole, or another final state may lie close by, and this shift is less sure.", "r²SCAN": 0.95, "HSE06": 1.02, "PBEsol": 0.79}, {"member": "F_i(-1)", "note": "The Ge is on or near a site of its own, 4.8 Å from the nearest part of the defect, and has 4 Ge at 2.45 to 2.47 Å. It was chosen for its initial-state shift.", "r²SCAN": -0.33, "HSE06": -0.34, "PBEsol": -0.3}, {"member": "H_i(+1)", "note": "The Ge is on or near a site of its own, 1.7 Å from the nearest part of the defect, and has 1 H at 1.65 Å and 3 Ge at 2.43 Å. With the hole the lowest empty level lies only 0.07 eV in r²SCAN above the highest filled one, at this k-point, and the far atoms feel only part of the charge that they do of a hole in the perfect crystal (66% in r²SCAN). So some charge may have fallen towards that hole, or another final state may lie close by, and this shift is less sure.", "r²SCAN": 0.65, "HSE06": 0.76}, {"member": "H_i(-1)", "note": "The Ge is on or near a site of its own, 1.7 Å from the nearest part of the defect, and has 1 H at 1.66 Å and 4 Ge at 2.43 to 2.74 Å.", "r²SCAN": -0.48, "HSE06": -0.48, "PBEsol": -0.44}, {"member": "Li_i(+1)", "note": "The Ge is on or near a site of its own, 2.5 Å from the nearest part of the defect, and has 4 Ge at 2.44 to 2.50 Å and 1 Li at 2.53 Å.", "r²SCAN": 0.34, "HSE06": 0.34, "PBEsol": 0.31}, {"member": "Ni_i(0)", "note": "The Ge is on or near a site of its own, 2.4 Å from the nearest part of the defect, and has 1 Ni at 2.40 Å and 4 Ge at 2.44 to 2.51 Å.", "r²SCAN": -0.08, "HSE06": -0.08, "PBEsol": -0.07}, {"member": "O_i(0)", "note": "The Ge is on or near a site of its own, 1.8 Å from the nearest part of the defect, and has 1 O at 1.79 Å and 3 Ge at 2.42 to 2.43 Å.", "r²SCAN": 0.2, "HSE06": 0.19, "PBEsol": 0.17}, {"member": "Zn_i(+2)", "note": "The Ge is on or near a site of its own, 2.6 Å from the nearest part of the defect, and has 4 Ge at 2.47 to 2.52 Å and 1 Zn at 2.56 Å. With the hole the lowest empty level lies only 0.03 eV in r²SCAN above the highest filled one, at this k-point, and the far atoms feel only part of the charge that they do of a hole in the perfect crystal (73% in HSE06). So some charge may have fallen towards that hole, or another final state may lie close by, and this shift is less sure.", "r²SCAN": 0.62, "HSE06": 0.64}], "agreement": {"margin": 0.1, "all methods": {"on_each_member's_sign": {"agree": 8, "disagree": 0, "too_close_to_tell": 1}, "on_each_pair's_order": {"agree": 34, "disagree": 0, "too_close_to_tell": 2}}, "HSE06 against r²SCAN": {"on_each_member's_sign": {"agree": 8, "disagree": 0, "too_close_to_tell": 1}, "on_each_pair's_order": {"agree": 34, "disagree": 0, "too_close_to_tell": 2}, "mean_difference": 0.02, "mean_absolute_difference_as_percent_of_the_mean_size": 5.5, "mean_absolute_difference_in_changes_between_members_as_percent_of_their_mean_size": 7.5}, "PBEsol against r²SCAN": {"on_each_member's_sign": {"agree": 6, "disagree": 0, "too_close_to_tell": 1}, "on_each_pair's_order": {"agree": 20, "disagree": 0, "too_close_to_tell": 1}, "mean_difference": -0.0243, "mean_absolute_difference_as_percent_of_the_mean_size": 12.2, "mean_absolute_difference_in_changes_between_members_as_percent_of_their_mean_size": 12.6}}}]}